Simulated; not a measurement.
{"title": "Ligand's removal by a reducing agent's fragment, on bare Ir(111): first SiH₃Cl dissociates at its bond to Cl; and in this step the two parts join again and leave", "sort": "ligand's removal by a reducing agent's fragment", "series": [{"series": "on several surfaces: first SiH₃Cl dissociates at its bond to Cl; and in this step the two parts join again and leave", "what_changes": "the surface", "here": "bare Ir(111)"}, {"series": "on bare Ir(111): first a precursor of Si dissociates at its bond to Cl; and in this step the two parts join again and leave", "what_changes": "the rest of the precursor", "here": "SiH₃Cl"}], "method": "The structures were to be converged with r²SCAN+rVV10 on a slab, in the DFT code, after any search for them with a learned potential.", "no_result": "No path was searched, since bare Ir(111), carrying the product of SiH₃Cl → SiH₃* + Cl* had no such ligand or site within reach. On the prepared surface one H had left the Si atom, which the equations don't show.", "run_times": ["search for the lowest product with the learned potential PET-MAD and D3(BJ) (69 atoms): 300 s on 16 vCPUs (AMD EPYC).", "first guesses at the step's saddles with the learned potential PET-MAD and D3(BJ) (69 atoms): 302 s on 16 vCPUs (AMD EPYC).", "relaxations with a learned potential, and not DFT (69 atoms): 39 s on one shared H100.", "checks of the proposed structures with the learned potential PET-MAD and D3(BJ) (69 atoms): 15 s on 8 vCPUs (AMD EPYC).", "r²SCAN+rVV10 relaxation, with the learned potential PET-MAD choosing the steps, 4 runs (64 to 69 atoms): 104 to 877 s each on 16 vCPUs (AMD EPYC, AMD EPYC 9755, Intel Xeon 6975P-C).", "r²SCAN+rVV10 single point, with a search for lower electronic states, 4 runs (64 to 69 atoms): 474 to 1,124 s each on 16 vCPUs (AMD EPYC, Intel Xeon).", "r²SCAN+rVV10 relaxation of a molecule in the DFT code, with the learned potential PET-MAD choosing the steps (5 atoms): 20 s on 8 vCPUs (AMD EPYC).", "r²SCAN+rVV10 single point of a molecule in the DFT code, with a search for lower electronic states (5 atoms): 30 s on 8 vCPUs (AMD EPYC)."]}